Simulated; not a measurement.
{"formula": "Fr2Au2Tl", "space_group": "C2/c", "property": "Bader charges", "method": {"name": "r²SCAN, with Bader's analysis of the density", "program": "our DFT code", "known_error": "In our tests on over 100 crystals, our DFT code's and VASP's mean charges of an element differed by 0.01 e in the median, and by about 0.3 e at most, in perchlorates, where our DFT code's match a calculation with all the electrons."}, "notes": ["A Bader charge is not an oxidation state: in a salt it's usually smaller, and in an alloy it also counts how the atoms share the space.", "Our own script averages the atoms' charges, and gives any maximum of the density on a bond between two like atoms of a non-metal or metalloid to those atoms.", "Electrons between the atoms, as in an electride, count as an atom's unless the density has a maximum there.", "The values leave out spin–orbit coupling.", "The remaining notes are on the crystal's structure and ground state.", "Nearly all the compounds of Fr from which the hull is built are copies of like elements' compounds, so a missing competing phase is likelier than usual."], "structure": {"cell": {"a": 12.134, "b": 7.23, "c": 8.923, "beta": 104.19}, "sites": [["Fr", "8f", 0.1439, 0.1344, 0.1312], ["Au", "8f", 0.1452, 0.3573, 0.4936], ["Tl", "4e", 0, 0.5923, 0.25]], "relaxed_in": "r²SCAN", "starting_structure": "a guess, made by putting other elements into another crystal's structure, with its cell estimated from like compounds, by learned potentials and a fit to DFT's volumes"}, "values": {"mean_charges_e": {"Fr": 0.7, "Au": -0.73, "Tl": 0.08}, "mean_basin_volumes_Å3": {"Fr": 42.2, "Au": 34.9, "Tl": 35.7}}, "ground_state": {"method": "r²SCAN", "program": "our DFT code", "energy_above_hull_meV_per_atom": 40, "magnetic_order": "none"}, "run_times": {"this_property": ["Our DFT code, r²SCAN single point with Bader charges (10 atoms, 240 k-points): 38 s on 16 vCPUs (Intel Xeon)."]}}